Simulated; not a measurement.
{"series": "The size of Co on a site of Al in crystals with a gap, at the charge +1", "what_changes": "the host", "about": "These values are gathered from the members' own records, and the series may have further members that aren't given here. A pair of members is compared in the methods that have both. The methods disagree on it if two put it in opposite orders, each by more than any stated margin, and it's otherwise too close to tell if one is within that margin. Signs are counted likewise. A percentage is null where the mean size is within the margin. Agreement between methods doesn't show that they're right.", "quantities": [{"quantity": "the relaxation volume with the Fermi level tied to the conduction band's edge, in Å³", "methods_and_checks": ["Plane-wave PAW DFT, from supercells' stresses, with each method on its own lattice. Against measurements, and as a share of their mean size, HSE06 missed the volumes of 12 dopants in Si, Ge, GaAs and diamond by 20% on average, the pressure shifts of 16 levels in Si, Ge, GaAs and InP by 19%, and the traceless dipoles of 6 defects in Si and diamond by 26%, with every clear sign right. Most of those levels' shifts are largely the band's own. No other host was checked, and so no oxide or nitride."], "members": [{"member": "rhombohedral LaAlO3", "HSE06": -2.1, "DD-r²SCAN": -2.0, "r²SCAN": -1.3}, {"member": "wurtzite AlN", "HSE06": 8.2, "DD-r²SCAN": 8.2, "r²SCAN": 8.1}, {"member": "α-Al2O3", "HSE06": 8.2, "DD-r²SCAN": 8.0, "r²SCAN": 8.2}], "agreement": {"margin": 0.7, "all methods": {"on_each_member's_sign": {"agree": 3, "disagree": 0}, "on_each_pair's_order": {"agree": 2, "disagree": 0, "too_close_to_tell": 1}}, "DD-r²SCAN against HSE06": {"on_each_member's_sign": {"agree": 3, "disagree": 0}, "on_each_pair's_order": {"agree": 2, "disagree": 0, "too_close_to_tell": 1}, "mean_difference": -0.0333, "mean_absolute_difference_as_percent_of_the_mean_size": 1.6, "mean_absolute_difference_in_changes_between_members_as_percent_of_their_mean_size": 2.9}, "r²SCAN against HSE06": {"on_each_member's_sign": {"agree": 3, "disagree": 0}, "on_each_pair's_order": {"agree": 2, "disagree": 0, "too_close_to_tell": 1}, "mean_difference": 0.233, "mean_absolute_difference_as_percent_of_the_mean_size": 4.9, "mean_absolute_difference_in_changes_between_members_as_percent_of_their_mean_size": 8.7}}}]}